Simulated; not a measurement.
{"series": "Wet etching by F⁻ with NH₄⁺, with 3 further water molecules: Si–OH, with OH or OSiH₃ on the centre", "what_changes": "the number of OSiH₃ groups on the centre", "about": "These values are gathered from the members' own records, and the series may have further members that aren't given here. A pair of members is compared in the methods that have both. The methods disagree on it if two put it in opposite orders, each by more than any stated margin, and it's otherwise too close to tell if one is within that margin. Signs are counted likewise. A percentage is null where the mean size is within the margin. Agreement between methods doesn't show that they're right.", "quantities": [{"quantity": "the free-energy barrier at 25 °C, in kJ/mol, as the largest rise from the separate reactants, their complex or an intermediate", "methods_and_checks": ["Each cluster is a free molecule, whose name gives the bond that breaks after a dash, or as atoms 1 and 2 of its SMILES, and one step's rate isn't a film's etch rate. The functionals' values are def2-TZVPD single points by PySCF 2.15.1, in SMD water unless another continuum is named, on B3LYP-D4's structures, which a learned potential proposed, and with B3LYP-D4's vibrations. Any CCSD(T) is Psi4 1.11's DLPNO, with MP2's correction to the basis limit and ωB97M-V's solvation. The separate reactants are the cluster alone, and the etchant with its waters, each at 1 mol/L but for water, which is pure. Every method's barrier is along the path whose top is the lowest found by ωB97M-V, though it may start from a minimum beside that path, and every method's highest free energy is on that same path, which needn't be the lowest by the other methods. These calculations missed their check against measurements. ωB97M-V's barriers are 13 kJ/mol (17%) off on average for molecules in water, and order 49 of 53 clearly different pairs rightly, but its differences are about as far off as the measured ones are large. Against films' etch rates it's 27 kJ/mol (30%) off for Si, Ge and their compounds, and 44 (54%) too low for metals' oxides. It orders only 24 of 35 clear pairs of films rightly, and wrongly makes nitride faster than silica in dilute HF, and Ge slower than Si in H₂O₂.", "The etchant's parts start together, and the cost of bringing them together from a dilute bath is left out."], "members": [{"member": "Si(OH)₃–OH", "note": "Associative. Its zero leaves out the coming together of F⁻ and NH₄⁺ from a dilute bath, whose free energy is −6 kJ/mol by ωB97M-V at 1 mol/L, from three waters round each. Its record lists a doubt.", "ωB97M-V": 62.6, "PBE0-D3(BJ)": 66.3, "r²SCAN-D4": 60.6, "LC-ωPBE-D3(BJ)": 76.4, "CCSD(T)": 65.1, "ωB97M-V in C-PCM": 51.1}, {"member": "Si(OSiH₃)(OH)₂–OH", "note": "Associative. Its zero leaves out the coming together of F⁻ and NH₄⁺ from a dilute bath, whose free energy is −6 kJ/mol by ωB97M-V at 1 mol/L, from three waters round each.", "ωB97M-V": 64.6, "PBE0-D3(BJ)": 66.2, "r²SCAN-D4": 59.9, "LC-ωPBE-D3(BJ)": 75.3, "ωB97M-V in C-PCM": 54.1}, {"member": "Si(OSiH₃)₂(OH)–OH", "note": "Associative. Its zero leaves out the coming together of F⁻ and NH₄⁺ from a dilute bath, whose free energy is −6 kJ/mol by ωB97M-V at 1 mol/L, from three waters round each.", "ωB97M-V": 73.0, "PBE0-D3(BJ)": 72.7, "r²SCAN-D4": 65.2, "LC-ωPBE-D3(BJ)": 81.1, "ωB97M-V in C-PCM": 63.5}, {"member": "Si(OSiH₃)₃–OH", "note": "Associative. Its zero leaves out the coming together of F⁻ and NH₄⁺ from a dilute bath, whose free energy is −6 kJ/mol by ωB97M-V at 1 mol/L, from three waters round each.", "ωB97M-V": 69.9, "PBE0-D3(BJ)": 74.7, "r²SCAN-D4": 69.5, "LC-ωPBE-D3(BJ)": 81.6, "ωB97M-V in C-PCM": 59.9}], "agreement": {"margin": 4.0, "all methods": {"on_each_member's_sign": {"agree": 4, "disagree": 0}, "on_each_pair's_order": {"agree": 4, "disagree": 0, "too_close_to_tell": 2}}, "PBE0-D3(BJ) against ωB97M-V": {"on_each_member's_sign": {"agree": 4, "disagree": 0}, "on_each_pair's_order": {"agree": 4, "disagree": 0, "too_close_to_tell": 2}, "mean_difference": 2.45, "mean_absolute_difference_as_percent_of_the_mean_size": 3.9, "mean_absolute_difference_in_changes_between_members_as_percent_of_their_mean_size": 47.7}, "r²SCAN-D4 against ωB97M-V": {"on_each_member's_sign": {"agree": 4, "disagree": 0}, "on_each_pair's_order": {"agree": 4, "disagree": 0, "too_close_to_tell": 2}, "mean_difference": -3.72, "mean_absolute_difference_as_percent_of_the_mean_size": 5.5, "mean_absolute_difference_in_changes_between_members_as_percent_of_their_mean_size": 68.2}, "LC-ωPBE-D3(BJ) against ωB97M-V": {"on_each_member's_sign": {"agree": 4, "disagree": 0}, "on_each_pair's_order": {"agree": 4, "disagree": 0, "too_close_to_tell": 2}, "mean_difference": 11.1, "mean_absolute_difference_as_percent_of_the_mean_size": 16.4, "mean_absolute_difference_in_changes_between_members_as_percent_of_their_mean_size": 49.6}, "ωB97M-V in C-PCM against ωB97M-V": {"on_each_member's_sign": {"agree": 4, "disagree": 0}, "on_each_pair's_order": {"agree": 4, "disagree": 0, "too_close_to_tell": 2}, "mean_difference": -10.4, "mean_absolute_difference_as_percent_of_the_mean_size": 15.4, "mean_absolute_difference_in_changes_between_members_as_percent_of_their_mean_size": 17.8}}}, {"quantity": "the path's highest free energy above the separate reactants at 25 °C, in kJ/mol", "methods_and_checks": ["Each cluster is a free molecule, whose name gives the bond that breaks after a dash, or as atoms 1 and 2 of its SMILES, and one step's rate isn't a film's etch rate. The functionals' values are def2-TZVPD single points by PySCF 2.15.1, in SMD water unless another continuum is named, on B3LYP-D4's structures, which a learned potential proposed, and with B3LYP-D4's vibrations. Any CCSD(T) is Psi4 1.11's DLPNO, with MP2's correction to the basis limit and ωB97M-V's solvation. The separate reactants are the cluster alone, and the etchant with its waters, each at 1 mol/L but for water, which is pure. Every method's barrier is along the path whose top is the lowest found by ωB97M-V, though it may start from a minimum beside that path, and every method's highest free energy is on that same path, which needn't be the lowest by the other methods. These calculations missed their check against measurements. ωB97M-V's barriers are 13 kJ/mol (17%) off on average for molecules in water, and order 49 of 53 clearly different pairs rightly, but its differences are about as far off as the measured ones are large. Against films' etch rates it's 27 kJ/mol (30%) off for Si, Ge and their compounds, and 44 (54%) too low for metals' oxides. It orders only 24 of 35 clear pairs of films rightly, and wrongly makes nitride faster than silica in dilute HF, and Ge slower than Si in H₂O₂.", "The etchant's parts start together, and the cost of bringing them together from a dilute bath is left out."], "members": [{"member": "Si(OH)₃–OH", "ωB97M-V": 62.6, "PBE0-D3(BJ)": 66.3, "r²SCAN-D4": 60.6, "LC-ωPBE-D3(BJ)": 76.4, "CCSD(T)": 65.1, "ωB97M-V in C-PCM": 51.1}, {"member": "Si(OSiH₃)(OH)₂–OH", "ωB97M-V": 64.6, "PBE0-D3(BJ)": 66.2, "r²SCAN-D4": 59.9, "LC-ωPBE-D3(BJ)": 75.3, "ωB97M-V in C-PCM": 54.1}, {"member": "Si(OSiH₃)₂(OH)–OH", "ωB97M-V": 73.0, "PBE0-D3(BJ)": 72.7, "r²SCAN-D4": 65.2, "LC-ωPBE-D3(BJ)": 81.1, "ωB97M-V in C-PCM": 63.5}, {"member": "Si(OSiH₃)₃–OH", "ωB97M-V": 69.9, "PBE0-D3(BJ)": 74.7, "r²SCAN-D4": 69.5, "LC-ωPBE-D3(BJ)": 81.6, "ωB97M-V in C-PCM": 59.9}], "agreement": {"margin": 4.0, "all methods": {"on_each_member's_sign": {"agree": 4, "disagree": 0}, "on_each_pair's_order": {"agree": 4, "disagree": 0, "too_close_to_tell": 2}}, "PBE0-D3(BJ) against ωB97M-V": {"on_each_member's_sign": {"agree": 4, "disagree": 0}, "on_each_pair's_order": {"agree": 4, "disagree": 0, "too_close_to_tell": 2}, "mean_difference": 2.45, "mean_absolute_difference_as_percent_of_the_mean_size": 3.9, "mean_absolute_difference_in_changes_between_members_as_percent_of_their_mean_size": 47.7}, "r²SCAN-D4 against ωB97M-V": {"on_each_member's_sign": {"agree": 4, "disagree": 0}, "on_each_pair's_order": {"agree": 4, "disagree": 0, "too_close_to_tell": 2}, "mean_difference": -3.72, "mean_absolute_difference_as_percent_of_the_mean_size": 5.5, "mean_absolute_difference_in_changes_between_members_as_percent_of_their_mean_size": 68.2}, "LC-ωPBE-D3(BJ) against ωB97M-V": {"on_each_member's_sign": {"agree": 4, "disagree": 0}, "on_each_pair's_order": {"agree": 4, "disagree": 0, "too_close_to_tell": 2}, "mean_difference": 11.1, "mean_absolute_difference_as_percent_of_the_mean_size": 16.4, "mean_absolute_difference_in_changes_between_members_as_percent_of_their_mean_size": 49.6}, "ωB97M-V in C-PCM against ωB97M-V": {"on_each_member's_sign": {"agree": 4, "disagree": 0}, "on_each_pair's_order": {"agree": 4, "disagree": 0, "too_close_to_tell": 2}, "mean_difference": -10.4, "mean_absolute_difference_as_percent_of_the_mean_size": 15.4, "mean_absolute_difference_in_changes_between_members_as_percent_of_their_mean_size": 17.8}}}]}